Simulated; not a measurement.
{"series": "Adsorption of CH4 on the hydroxylated (100) faces of Si and Ge", "what_changes": "the share of Ge", "about": "These values are gathered from the members' own records, and the series may have further members that aren't given here. A pair of members is compared in the methods that have both. The methods disagree on it if two put it in opposite orders, each by more than any stated margin, and it's otherwise too close to tell if one is within that margin. Signs are counted likewise. A percentage is null where the mean size is within the margin. Agreement between methods doesn't show that they're right.", "quantities": [{"quantity": "adsorption energy, in eV", "methods_and_checks": ["Plane-wave PAW DFT, with one adsorbate in a periodic slab's cell. A learned potential proposed the poses, r²SCAN+rVV10 relaxed the best, and the other functionals took its lowest structure, which they relaxed again on metals and left as it was elsewhere, so another form may be lower in them. Each value is for the lowest structure found in which the adsorbate stays whole, counted from the clean slab and the free adsorbate, and is negative for binding. A member that reacted in every start, or in effect in its lowest structure, is missing. Reactions weren't searched for and no barrier was calculated, so a member with no remark on a lower product may be only metastable too. Members can also differ in their cell, as each one's coverage shows, and unlike surfaces in their slab's thickness and in how fully they're ended."], "members": [{"member": "Si(100)-(2×1), with one OH and one H on each dimer, and every OH on the same side of the row", "note": "0.8 per nm²; no bond to the surface; counted from a metastable form of the clean slab; its class is unchecked against measurements", "r²SCAN+rVV10": -0.14, "rev-vdW-DF2": -0.12, "RPBE-D3": -0.14, "HSE06-D3": -0.15, "ωB97M-V": -0.15}, {"member": "Si₀.₅Ge₀.₅(100), with OH on each dimer's Si and H on its Ge, on alternate sides of the row", "note": "0.8 per nm²; no bond to the surface; its class is unchecked against measurements", "r²SCAN+rVV10": -0.17, "rev-vdW-DF2": -0.14, "RPBE-D3": -0.15, "HSE06-D3": -0.18, "ωB97M-V": -0.17}, {"member": "Ge(100)-(2×1), with one OH and one H on each dimer, and every OH on the same side of the row", "note": "0.8 per nm²; no bond to the surface; its class is unchecked against measurements", "r²SCAN+rVV10": -0.16, "rev-vdW-DF2": -0.13, "RPBE-D3": -0.16, "HSE06-D3": -0.15, "ωB97M-V": -0.15}], "agreement": {"margin": 0.05, "all methods": {"on_each_member's_sign": {"agree": 3, "disagree": 0}, "on_each_pair's_order": {"agree": 0, "disagree": 0, "too_close_to_tell": 3}}, "rev-vdW-DF2 against r²SCAN+rVV10": {"on_each_member's_sign": {"agree": 3, "disagree": 0}, "on_each_pair's_order": {"agree": 0, "disagree": 0, "too_close_to_tell": 3}, "mean_difference": 0.0267, "mean_absolute_difference_as_percent_of_the_mean_size": 17.0, "mean_absolute_difference_in_changes_between_members_as_percent_of_their_mean_size": null}, "RPBE-D3 against r²SCAN+rVV10": {"on_each_member's_sign": {"agree": 3, "disagree": 0}, "on_each_pair's_order": {"agree": 0, "disagree": 0, "too_close_to_tell": 3}, "mean_difference": 0.00667, "mean_absolute_difference_as_percent_of_the_mean_size": 4.3, "mean_absolute_difference_in_changes_between_members_as_percent_of_their_mean_size": null}, "HSE06-D3 against r²SCAN+rVV10": {"on_each_member's_sign": {"agree": 3, "disagree": 0}, "on_each_pair's_order": {"agree": 0, "disagree": 0, "too_close_to_tell": 3}, "mean_difference": -0.00333, "mean_absolute_difference_as_percent_of_the_mean_size": 6.4, "mean_absolute_difference_in_changes_between_members_as_percent_of_their_mean_size": null}, "ωB97M-V against r²SCAN+rVV10": {"on_each_member's_sign": {"agree": 3, "disagree": 0}, "on_each_pair's_order": {"agree": 0, "disagree": 0, "too_close_to_tell": 3}, "mean_difference": 0.0, "mean_absolute_difference_as_percent_of_the_mean_size": 4.3, "mean_absolute_difference_in_changes_between_members_as_percent_of_their_mean_size": null}}}]}